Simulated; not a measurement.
{"formula": "La6RuCl11", "space_group": "C2/m", "property": "magnetic ground state among collinear orders", "method": {"name": "r²SCAN+rVV10", "program": "dft", "known_error": "On insulators without a U in our tests, it told rightly whether a magnet has a net moment or is an antiferromagnet in 124 of 135, missed measured ordered moments by 0.4 μB on average, and gave an order to 9 of 22 that really have none. Its competing phases and elements may have used any of our builds. Put on one zero, their energies agreed within 0.13 meV per atom in nine of ten, but about one magnetic run in fifty ended in another state."}, "notes": ["The moments are spins alone, and a site's is that within a sphere whose radius is about 0.4 of its atom's shortest bond.", "A label such as La1 counts that element's sites, in the structure's order."], "caution": "Some of these results are doubtful; see the notes after them.", "structure": {"cell": {"a": 10.429, "b": 12.886, "c": 7.453, "beta": 95.26}, "sites": [["La", "4i", 0.1933, 0, 0.2353], ["La", "8j", 0.1405, 0.1545, 0.7687], ["Ru", "2a", 0, 0, 0], ["Cl", "2c", 0, 0, 0.5], ["Cl", "4i", 0.3124, 0, 0.6323], ["Cl", "8j", 0.1234, 0.2181, 0.3612], ["Cl", "8j", 0.1497, 0.3555, 0.9435]], "relaxed_in": "r²SCAN+rVV10", "starting_structure": "a guess, made by putting other elements into another crystal's structure, and relaxing or resizing it with learned potentials"}, "values": {"magnetic_order": "antiferromagnetic", "kind_of_order_is_decided_in_this_method": true, "net_moment_μB_per_formula_unit": 0.0, "site_moments_μB": {"La1": [0.04, -0.04], "La2": [0.04, -0.04], "Ru": [0.1, -0.1], "Cl3": [0.01, -0.01]}, "list_of_orders": [{"order": "the ground state's order (spins opposed in all of the Ru–Ru pairs at 7.45 Å and none at 8.29 Å)", "energy_meV_per_magnetic_atom": -8.3}, {"order": "spins opposed in all of the Ru–Ru pairs at 7.45 Å and all at 8.29 Å", "energy_meV_per_magnetic_atom": -7.9}, {"order": "spins opposed in all of the Ru–Ru pairs at 7.45 Å and half at 8.29 Å", "energy_meV_per_magnetic_atom": -6.3}, {"order": "spins opposed in none of the Ru–Ru pairs at 7.45 Å and half at 8.29 Å", "energy_meV_per_magnetic_atom": -0.3}, {"order": "parallel spins", "energy_meV_per_magnetic_atom": 0}]}, "ground_state": {"method": "r²SCAN+rVV10", "program": "dft", "energy_above_hull_meV_per_atom": 0}, "notes_on_the_results": {"notes": ["By their coarse meshes of k-points, the list's energies can be several meV off.", "Spins are opposed in all of the Ru–Ru pairs at 7.45 Å and in none at 8.29 Å. Each spin is spread over several atoms or lies between them. The spin density's absolute value adds up to 1.23 μB per formula unit, and the moments within atomic spheres, without their signs, to 0.38. The state that counts as parallel spins has a net moment of 1.00 μB per formula unit.", "This is the lowest state found from 16 collinear starts. The list's distances and energies, per Ru, are from rougher runs with fewer k-points, on the structure relaxed from parallel spins. With the full k-points, and relaxed only where that promised a gain, this state lies 7.0 meV per Ru below parallel spins. Relaxing this order promised next to no gain, so its structure is the one to which the parallel start relaxed. Most of the moment lies outside the spheres of the atoms that count as magnetic, so these energies aren't couplings between those atoms' spins. The list leaves out the starts that lost their opposed spins, or that were compared only on other k-points, and some higher states.", "In r²SCAN+rVV10, a gap as narrow as this crystal's is often half the real one, or less."]}}